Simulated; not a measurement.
{"property": "nucleation of a metal on a surface: a small cluster, flat against heaped", "metal": "Mn", "atoms": 6, "substrate": "bare θ-TaN(0001), ending in Ta", "series": ["Mn clusters on bare θ-TaN(0001), ending in Ta, by the number of atoms", "Clusters of 6 atoms on bare θ-TaN(0001), ending in Ta, by the metal", "Clusters of 6 Mn atoms, by the substrate"], "slab": "The slab was cut from the bulk crystal, with 7 atomic layers, and Ta outermost on both sides. The lowest 3 are held at the bulk's places. Its cell has 84 atoms. θ-TaN has the structure of WC, and isn't the usual hexagonal phase, ε. Barrier films are mostly cubic or amorphous.", "method": "Plane-wave PAW DFT, with a dipole correction, a 3×3 k-mesh and 0.15 eV of Gaussian smearing, from which the energies are extrapolated to none. PBEsol (cutoff 510 eV) chose the structures. r²SCAN+rVV10 (510 eV) and RPBE (510 eV) relaxed those again wherever they give a value, with no wider search. All are on r²SCAN+rVV10's lattice. In the DFT code each final energy had a search for lower electronic states with collinear spins, which doesn't try every magnetic order. There is no spin–orbit, zero-point or thermal term, and no vibrations were calculated. The free atom is in each method's lowest state, which needn't be the real atom's.", "search": "The learned potentials PET-MAD-S v1.6.0 and PET-OMat-S v1.0.0 (with D3) and a third one relaxed 530 random, grown and altered starts, and any that split or came within 4.3 Å of its periodic image was dropped. PBEsol at 450 eV on a 2×2 k-mesh shifted off Γ began to relax 28 of their low structures, and went on with 8, of which 3 had the full settings. A potential also chose some of the relaxations' steps, but every structure here ends on DFT's own forces (at most 0.06 eV/Å, or 0.08 in the other relaxed methods). In r²SCAN+rVV10 the lone adatom is a lower one, at another site or spin than the one that is printed, from a separate search for its diffusion in the same cell. The clusters had no such search, so that is left out of the agreement on the binding's sign.", "definitions": "A cluster is heaped if an atom sits on top of others, or stands over 1.2 Å above one and clearly further from the slab, so an upright one counts. Any other is called flat, and can be tilted, puckered or even three-dimensional. Either may be a saddle. One under which a bond of the slab has parted counts apart, as reacted. Reactions, alloying and defects weren't searched for. But for their difference, the energies are of the lower of flat and heaped, and a positive binding is a gain.", "known_errors": "This method missed our own marks against measurements. In r²SCAN+rVV10, dimers' binding on metals had a median error of 47% (0.09 eV; always guessing the measured median gives 34%), too strong in 6 of 14, with the right sign in 10 of 11 changes over 0.1 eV. Lone atoms' binding, nearly all on metals, had a median error of 26% (0.53 eV; always guessing the measured median gives 15%), too strong in 21 of 26, with the right sign in 48 of 62 changes over 0.1 eV. Whether the flat cluster of six is the lower gave the observed wetting in 50 of 59 pairs, and wrongly said 'wets' in 9 and 'does not wet' in 0, while guessing that metals alone are wetted gets 50. No nitride, silica or passivated face was among these. A search of twice the effort from another seed, on 25 random pairs of this sort, ended over 0.1 eV lower for 8 of 129 structures and as much higher for 1 (by at most 1.2 eV, or 11% of that one's binding against free atoms). It found 6 forms that the first hadn't, and missed 3. With a denser mesh (and a metal one layer thicker) or a wider sheet, the binding per atom of 12 clusters of four against free atoms moved by at most 0.09 eV (2%). Heaped less flat moved by at most 0.11 eV (10% of its mean size), but for one case whose new search missed the lowest heap, by 2.0 eV.", "doubts": ["Some of these results are doubtful; see the notes after them."], "energies_eV": {"heaped less flat, for the whole cluster (positive if flat is lower)": {"PBEsol": 1.13}, "binding per atom, against lone adatoms": {"PBEsol": 0.43, "r²SCAN+rVV10": 0.07, "RPBE": 0.18}, "binding of the last atom, against a lone adatom": {"PBEsol": 0.63, "r²SCAN+rVV10": 0.46, "RPBE": 0.39}, "binding per atom, against free atoms": {"PBEsol": 4.19, "r²SCAN+rVV10": 3.67, "RPBE": 3.2}, "binding against two clusters, of 4 and 2 atoms": {"PBEsol": 0.89, "r²SCAN+rVV10": 0.92, "RPBE": 0.7}, "binding against two clusters, of 3 and 3 atoms": {"PBEsol": 0.68, "r²SCAN+rVV10": 0.17, "RPBE": 0.15}}, "agreement_on_the_sign": {"binding per atom, against lone adatoms": "all 2 methods agree"}, "changes_of_form": ["In r²SCAN+rVV10 the heaped cluster became flat.", "In RPBE the heaped cluster became flat.", "The methods' values for the heaped cluster are of unlike magnetic states, whose atoms' moments sum to 15.9 μB in PBEsol, 16.1 μB in r²SCAN+rVV10 and 23.2 μB in RPBE."], "structures_in_PBEsol": {"surface_cell_ang": [[10.15, 0.0], [-5.07, 8.79]], "flat": {"shape": "planar", "raised_atoms": 0, "distances_between_neighbours_ang": [2.3, 2.36, 2.38, 2.41, 2.42, 2.65, 2.66, 2.7, 2.75], "each_atom's_nearest_in_the_slab_ang": ["Ta 2.63, Ta 2.78, Ta 2.92", "Ta 2.41, Ta 2.52", "Ta 2.53, Ta 2.71", "Ta 2.55, Ta 2.74", "Ta 2.62, Ta 2.68, Ta 2.82", "Ta 2.65, Ta 2.75, Ta 2.81"], "heights_over_the_clean_slab's_highest_atom_but_H_ang": [2.19, 1.92, 2.16, 2.12, 2.11, 2.16], "largest_move_of_a_slab_atom_but_H_ang": 0.06, "bader_charge_e": -0.81, "atoms'_Hirshfeld_moments_muB": [3.6, -0.7, 3.0, -3.4, 3.3, 3.6], "moment_of_the_cell_muB": 8.8, "work_function_eV": 3.96, "binding_within_the_cluster_lifted_off_and_frozen_eV": 9.17, "binding_of_that_frozen_cluster_to_the_slab_eV": 15.97, "distance_to_its_periodic_image_ang": 5.6, "atoms_from_its_middle_ang": ["Mn 2.06 -0.90 0.08", "Mn 0.02 0.35 -0.19", "Mn -2.08 -0.84 0.05", "Mn -0.21 -2.29 0.01", "Mn -1.68 1.88 0.00", "Mn 1.89 1.79 0.05"], "nearest_slab_atoms_ang": ["Ta 0.20 -1.02 -2.16", "Ta 0.19 1.97 -2.11", "Ta -2.36 0.46 -2.10", "Ta 2.74 0.45 -2.07", "Ta -2.34 3.40 -2.12", "Ta -2.34 -2.49 -2.08", "Ta 0.19 -3.96 -2.12", "Ta 2.74 -2.49 -2.10", "Ta 2.75 3.39 -2.10"]}, "heaped": {"shape": "three-dimensional", "raised_atoms": 1, "distances_between_neighbours_ang": [2.18, 2.41, 2.42, 2.44, 2.45, 2.52, 2.53, 2.54, 2.55, 3.05], "each_atom's_nearest_in_the_slab_ang": ["Ta 2.45, Ta 2.45", "Ta 2.57, Ta 2.57", "Ta 2.52, Ta 2.70, Ta 2.71", "Ta 2.57, Ta 2.57", "Ta 2.72", "Ta 2.52, Ta 2.70, Ta 2.71"], "heights_over_the_clean_slab's_highest_atom_but_H_ang": [1.9, 2.08, 2.05, 2.08, 2.82, 2.06], "largest_move_of_a_slab_atom_but_H_ang": 0.17, "bader_charge_e": -1.07, "atoms'_Hirshfeld_moments_muB": [1.0, 3.2, 3.0, 3.2, 2.4, 3.0], "moment_of_the_cell_muB": 14.6, "work_function_eV": 4.15, "binding_within_the_cluster_lifted_off_and_frozen_eV": 9.62, "binding_of_that_frozen_cluster_to_the_slab_eV": 14.39, "distance_to_its_periodic_image_ang": 5.7, "atoms_from_its_middle_ang": ["Mn 0.99 1.70 -0.27", "Mn -1.56 1.74 -0.08", "Mn -2.17 -0.71 -0.11", "Mn 2.27 -0.48 -0.08", "Mn 0.00 0.00 0.66", "Mn 0.47 -2.25 -0.11"], "nearest_slab_atoms_ang": ["Ta -0.30 2.44 -2.22", "Ta 2.28 0.95 -2.22", "Ta -0.32 -3.46 -2.17", "Ta -2.82 -2.01 -2.17", "Ta 2.24 -2.02 -2.14", "Ta -2.86 0.92 -2.14", "Ta -0.26 -0.47 -2.01", "Ta 2.23 3.85 -2.14", "Ta -2.87 3.86 -2.13", "Ta 4.79 -0.56 -2.13"]}}, "lone_adatom": {"binding_against_the_free_atom_eV": {"PBEsol": 3.76, "r²SCAN+rVV10": 3.61, "RPBE": 3.02}, "in_PBEsol": {"each_atom's_nearest_in_the_slab_ang": ["Ta 2.65, Ta 2.66, Ta 2.69"], "heights_over_the_clean_slab's_highest_atom_but_H_ang": [2.05], "largest_move_of_a_slab_atom_but_H_ang": 0.02, "bader_charge_e": -0.05, "atoms'_Hirshfeld_moments_muB": [3.8], "moment_of_the_cell_muB": 3.0, "work_function_eV": 4.4}}, "free_atom's_unpaired_electrons": {"PBEsol": 5.0, "r²SCAN+rVV10": 5.0, "RPBE": 5.0}, "clean_slab_in_PBEsol": {"work_function_eV": 5.13}, "other_runs": "Those of the lone adatom, the clean slab and the other references are in this pair's record of two atoms, and each smaller cluster's in its own.", "notes_on_the_results": {"doubts": ["With 5 and 6 Mn a learned potential gave a lower structure that came too near its periodic image, such as an endless chain, so a larger cell may hold a lower and longer shape.", "The program questioned the state or energy of the lone adatom in r²SCAN+rVV10 (unconfirmed_state), the heaped cluster of 5 in r²SCAN+rVV10 (unconfirmed_state), the heaped cluster in PBEsol (unconfirmed_state) and the clean slab in r²SCAN+rVV10 (lower_energy_magnetic_state, unconfirmed_state).", "The clean slab is magnetic in r²SCAN+rVV10, which may be an artefact, and the energies there include whatever of that magnetism the metal quenches."]}, "run_times": ["relaxations with a learned potential, and not DFT, 5 runs (90 atoms): 1 to 19 s each on one shared H100.", "search for a cluster's structures on the learned potential PET-MAD-S v1.6.0 (90 atoms): 532 s on 8 vCPUs (AMD EPYC).", "search for a cluster's structures on the learned potential PET-OMat-S v1.0.0 (90 atoms): 809 s on 8 vCPUs (AMD EPYC).", "PBEsol points of a first look at a cluster, in the DFT code, 9 runs (90 atoms): 276 to 1,198 s each on 8 vCPUs (AMD EPYC, AMD EPYC 9755, Intel Xeon).", "PBEsol points of a first look at a cluster (first steps chosen on PET-MAD-S v1.6.0, corrected to them), in the DFT code, 11 runs (90 atoms): 521 to 1,944 s each on 8 vCPUs (AMD EPYC, AMD EPYC 9755, Intel Xeon).", "PBEsol points of a first look at a cluster (first steps chosen on PET-OMat-S v1.0.0, corrected to them), in the DFT code, 8 runs (90 atoms): 332 to 1,136 s each on 8 vCPUs (AMD EPYC, AMD EPYC 9755, Intel Xeon).", "PBEsol points that relax a cluster (first steps chosen on PET-OMat-S v1.0.0, corrected to them), in the DFT code, 5 runs (90 atoms): 490 to 1,844 s each on 8 vCPUs (AMD EPYC, Intel Xeon).", "PBEsol points that relax a cluster, in the DFT code, 2 runs (90 atoms): 489 to 995 s each on 8 vCPUs (Intel Xeon).", "PBEsol points that relax a cluster (first steps chosen on PET-MAD-S v1.6.0, corrected to them), in the DFT code (90 atoms): 998 s on 8 vCPUs (Intel Xeon).", "PBEsol points that relax a cluster, with the search for lower states (first steps chosen on PET-OMat-S v1.0.0, corrected to them), in the DFT code, 2 runs (90 atoms): 1,335 to 4,115 s each on 16 vCPUs (AMD EPYC).", "PBEsol points that relax a cluster, with the search for lower states (first steps chosen on PET-MAD-S v1.6.0, corrected to them), in the DFT code (90 atoms): 3,261 s on 16 vCPUs (AMD EPYC).", "r²SCAN+rVV10 points that relax a cluster, with the search for lower states (first steps chosen on PET-OMat-S v1.0.0, corrected to them), in the DFT code, 2 runs (90 atoms): 4,636 to 12,144 s each on 16 vCPUs (AMD EPYC, Intel Xeon).", "RPBE points that relax a cluster, with the search for lower states (first steps chosen on PET-OMat-S v1.0.0, corrected to them), in the DFT code, 2 runs (90 atoms): 1,854 to 3,017 s each on 16 vCPUs (AMD EPYC, Intel Xeon).", "PBEsol single points of a cluster lifted off its slab, with the search for lower states, in the DFT code, 2 runs (6 atoms): 148 to 267 s each on 8 vCPUs (AMD EPYC 9755)."]}